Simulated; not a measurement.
{"series": "Guests in ordered Ti₂CN, on the C site", "what_changes": "the guest", "about": "These values are gathered from the members' own records, and the series may have further members that aren't given here. A pair of members is compared in the methods that have both. The methods disagree on it if two put it in opposite orders, each by more than any stated margin, and it's otherwise too close to tell if one is within that margin. Signs are counted likewise. A percentage is null where the mean size is within the margin. Agreement between methods doesn't show that they're right.", "quantities": [{"quantity": "the solution energy from the guest's element, with the replaced atom going to its own pure element, in eV", "methods_and_checks": ["Calculated in the DFT code at 0 K, at r²SCAN's structures, which began from a learned potential's search. The other methods are single points. These solution energies haven't been checked against measurements."], "members": [{"member": "Be", "r²SCAN": 3.44, "PBEsol": 3.02, "RPBE": 3.0, "optB86b-vdW": 3.1}, {"member": "Al", "r²SCAN": 6.74, "PBEsol": 6.02, "RPBE": 5.99, "optB86b-vdW": 6.06}, {"member": "Si", "r²SCAN": 4.76, "PBEsol": 4.19, "RPBE": 4.21, "optB86b-vdW": 4.33}, {"member": "Mn", "r²SCAN": 6.39, "PBEsol": 5.5, "RPBE": 5.52, "optB86b-vdW": 5.57}, {"member": "Fe", "r²SCAN": 5.91, "PBEsol": 4.93, "RPBE": 5.05, "optB86b-vdW": 4.91}, {"member": "Co", "r²SCAN": 4.58, "PBEsol": 3.92, "RPBE": 4.02, "optB86b-vdW": 3.93}, {"member": "Ni", "r²SCAN": 3.78, "PBEsol": 3.31, "RPBE": 3.38, "optB86b-vdW": 3.33}, {"member": "Cu", "r²SCAN": 4.4, "PBEsol": 3.88, "RPBE": 3.96, "optB86b-vdW": 3.94}, {"member": "Zn", "r²SCAN": 5.1, "PBEsol": 4.51, "RPBE": 4.67, "optB86b-vdW": 4.6}, {"member": "Ga", "r²SCAN": 5.27, "PBEsol": 4.72, "RPBE": 4.89, "optB86b-vdW": 4.83}, {"member": "Ge", "r²SCAN": 4.99, "PBEsol": 4.48, "RPBE": 4.62, "optB86b-vdW": 4.59}, {"member": "Ru", "r²SCAN": 6.67, "PBEsol": 6.52, "RPBE": 6.26, "optB86b-vdW": 6.42}, {"member": "Pd", "r²SCAN": 4.93, "PBEsol": 4.61, "RPBE": 4.54, "optB86b-vdW": 4.62}, {"member": "Ag", "r²SCAN": 6.66, "PBEsol": 6.07, "RPBE": 6.13, "optB86b-vdW": 6.14}, {"member": "Cd", "r²SCAN": 7.99, "PBEsol": 7.24, "RPBE": 7.41, "optB86b-vdW": 7.32}, {"member": "In", "r²SCAN": 8.88, "PBEsol": 8.13, "RPBE": 8.32, "optB86b-vdW": 8.24}, {"member": "Sn", "r²SCAN": 9.07, "PBEsol": 8.37, "RPBE": 8.41, "optB86b-vdW": 8.45}, {"member": "Sb", "r²SCAN": 8.72, "PBEsol": 8.08, "RPBE": 8.05, "optB86b-vdW": 8.16}, {"member": "Os", "r²SCAN": 8.0, "PBEsol": 7.88, "RPBE": 7.53, "optB86b-vdW": 7.7}, {"member": "Ir", "r²SCAN": 6.03, "PBEsol": 5.97, "RPBE": 5.66, "optB86b-vdW": 5.83}, {"member": "Pt", "r²SCAN": 5.04, "PBEsol": 4.91, "RPBE": 4.68, "optB86b-vdW": 4.84}, {"member": "Au", "r²SCAN": 6.11, "PBEsol": 5.72, "RPBE": 5.63, "optB86b-vdW": 5.73}, {"member": "Bi", "r²SCAN": 10.6, "PBEsol": 9.92, "RPBE": 9.92, "optB86b-vdW": 9.99}], "agreement": {"margin": 0.05, "PBEsol against r²SCAN": {"on_each_member's_sign": {"agree": 23, "disagree": 0}, "on_each_pair's_order": {"agree": 236, "disagree": 8, "too_close_to_tell": 9}, "mean_difference": -0.529, "mean_absolute_difference_as_percent_of_the_mean_size": 8.4, "mean_absolute_difference_in_changes_between_members_as_percent_of_their_mean_size": 13.2}, "RPBE against r²SCAN": {"on_each_member's_sign": {"agree": 23, "disagree": 0}, "on_each_pair's_order": {"agree": 243, "disagree": 4, "too_close_to_tell": 6}, "mean_difference": -0.531, "mean_absolute_difference_as_percent_of_the_mean_size": 8.5, "mean_absolute_difference_in_changes_between_members_as_percent_of_their_mean_size": 8.1}, "optB86b-vdW against r²SCAN": {"on_each_member's_sign": {"agree": 23, "disagree": 0}, "on_each_pair's_order": {"agree": 239, "disagree": 6, "too_close_to_tell": 8}, "mean_difference": -0.497, "mean_absolute_difference_as_percent_of_the_mean_size": 7.9, "mean_absolute_difference_in_changes_between_members_as_percent_of_their_mean_size": 10.7}}}]}